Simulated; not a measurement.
{"material": "Fm-3m RbF(100) on Pm-3m LaAlO₃(110)", "family": "junctions of semiconductors and insulators", "design": {"substrate": "LaAlO3 Pm-3m", "film": "RbF", "fit": 1}, "method": "One abrupt interface between two stoichiometric slabs in vacuum, at 0 K, with the film strained to the substrate. Indices are on the axes of each space group's standard setting. Each crystal was relaxed beforehand in r²SCAN+rVV10 in VASP. The learned potential PET-MAD ranked its faces and endings, and with D3 chose the arrangement, and but for magnetic metals and some other magnets set the film's thinning and inner displacements and each slab's far face, which DFT holds as they are. r²SCAN+rVV10 in our DFT code (PAW, 480 eV, dipole correction) relaxed up to 6 Å on each side of the interface, and the same atoms of each slab alone, for up to three pairs of endings. The values are those of the pair with the highest work of separation less the cost of its two cuts, which is the potential's less what the bare slabs gain in DFT. Band edges are those of the unstrained bulk crystals in HSE06, plus any spin–orbit shift from r²SCAN in VASP, lined up by the atoms' potentials in each slab's middle, and followed to the interface along any field there.", "check_against_measurements": {"summary": "The valence offsets were compared with published measurements on 103 pairs, whatever face was measured, and the conduction offsets on 40, many of them derived from measured gaps. They were 0.91 and 0.93 eV off (root mean square). Half of the valence offsets were within 0.38 eV, but 19 missed by over 1 eV, and the worst by 3.9 eV. Sorted afterwards, those with a face that is said to be made neutral by a partly filled plane, or with a warning of a field, did no better than predicting no change, and those with a gap of over 6 eV were about 1.2 eV off. The work and the dipole are unchecked. About a fifth of the library was added after this comparison: most of its magnets, ordered alloys and semimetals, every crystal of over 24 atoms, and those with Pr, Nd or a noble gas.", "properties": {"valence offset": {"bar": "missed, with a mean error in a change of 0.92 eV, against a bar of 0.35 and 1.76 for predicting no change", "least_change_taken_as_resolved": "0.95 eV"}, "conduction offset": {"bar": "missed, with a mean error in a change of 0.70 eV, against a bar of 0.35 and 1.42 for predicting no change", "least_change_taken_as_resolved": "0.95 eV"}}}, "known_limit": "Our DFT code often warns that a k-mesh, which is shifted off Γ, lacks the crystal's symmetry. For 107 bulk crystals with that warning, the HSE06 gaps were within 0.1 eV of VASP's. Its effect on the slabs is untested.", "warnings": ["Nothing tests how far the two crystals would react in time, or whether this interface could be grown. Other faces, endings or oxygen contents can give very different values."], "caution": "Some of these results are doubtful; see the notes after them.", "substrate": {"formula": "LaAlO3", "space_group": "Pm-3m", "lattice_lengths_A": [3.775, 3.775, 3.775], "face": "(110)", "cells_in_the_ending": 1, "outer_planes_before_relaxing": "O, LaAlO at 1.3 Å, O₂ at 2.7 Å (the cut goes through a plane of O₂, and leaves it partly filled, with O)", "on_the_relaxed_bare_face": "each element's outermost atom lies at a depth of 0.0 Å for O, 0.9 Å for La and 1.1 Å for Al", "hse06_gap_eV": 4.87, "r2scan_rvv10_gap_without_spin_orbit_coupling_eV": 4.0, "spin_orbit_coupling_included": true, "bare_ionisation_energy_eV": 7.39, "bare_electron_affinity_eV": 2.52}, "film": {"formula": "RbF", "space_group": "Fm-3m", "lattice_lengths_A": [5.588, 5.588, 5.588], "face": "(100)", "cells_in_the_ending": 1, "outer_planes_before_relaxing": "RbF, RbF at 2.8 Å", "on_the_relaxed_bare_face": "each element's outermost atom lies at a depth of 0.0 Å for Rb and 0.1 Å for F", "note": "The lattice lengths are the unstrained crystal's, and the bare levels the strained film's.", "hse06_gap_eV": 7.74, "r2scan_rvv10_gap_without_spin_orbit_coupling_eV": 6.35, "spin_orbit_coupling_included": true, "bare_ionisation_energy_eV": 7.2, "bare_electron_affinity_eV": -0.54}, "fit": "4 cells of RbF(100) on 3 of LaAlO₃(110), with [001] along [1-10], in 60.5 Å² and 161 atoms; the film is strained by +1.3% and −4.5% in the plane and +1.0% along its normal", "values": {"valence_offset_eV": -2.32, "conduction_offset_eV": 0.56, "work_of_separation_J_per_m2": 0.69, "shortest_distance_across_A": 1.82, "interface_dipole_eV": -2.51, "alignment": "straddling (type I), with the lower conduction edge in LaAlO₃ and the higher valence edge in LaAlO₃"}, "standard_errors": {}, "definitions": {"valence_offset_eV": "The film's valence edge less the substrate's.", "conduction_offset_eV": "The film's conduction edge less the substrate's.", "work_of_separation_J_per_m2": "The energy to part the interface into two relaxed slabs, with the film still strained.", "shortest_distance_across_A": "The shortest distance between an atom of the substrate and one of the film.", "interface_dipole_eV": "How far joining raises the film's levels against the substrate's, from where a common vacuum level puts them."}, "search": ["the learned potential PET-MAD, with D3's dispersion, relaxed 32 placings, and has a work of separation of 0.73 J/m² for this one", "LaAlO₃ ends, before relaxing and in one cell of its face, in O, LaAlO at 1.3 Å, O₂ at 2.7 Å (the cut goes through a plane of O₂, and leaves it partly filled, with O)", "RbF ends, before relaxing and in one cell of its face, in RbF, RbF at 2.8 Å"], "other_endings": [], "bonding": "shortest distance across 1.82 Å (F–Al, the film's atom first); contacts within 1.17 times their covalent radii and 0.7 Å of both atoms' shortest: F–Al 1.7 per nm² at 1.82 Å, Rb–O 8.3 per nm² at 2.77–3.28 Å, Rb–La 1.7 per nm² at 3.62 Å", "structure": {"cell_A": [[0.0, 5.338, 0.0], [-11.325, 0.0, 0.0], [0.0, 0.0, 51.2]], "symbols": "O La Al O O O La Al O O O La Al O O O La Al O O O La Al O O O La Al O O O La Al O O O La Al O O O La Al O O O La Al O O O La Al O O O La Al O O O La Al O O O La Al O O O La Al O O O La Al O O O La Al O O O La Al O O O La Al O O O La Al O O O La Al O O Rb F Rb F Rb F Rb F Rb F Rb F Rb F Rb F Rb F Rb F Rb F Rb F Rb F Rb F Rb F Rb F Rb F Rb F Rb F Rb F Rb F Rb F Rb F Rb F Rb F Rb F Rb F Rb F", "substrate_atoms": 105, "positions_from_the_learned_potential_A": [[-5.66, 4.32, 6.85], [-7.55, 5.28, 7.81], [-5.66, 2.82, 7.92], [-7.55, 2.53, 7.75], [-5.66, 1.28, 9.06], [-5.66, 3.9, 9.37], [-7.55, 2.65, 10.56], [-5.66, 0.0, 10.53], [-7.55, 0.02, 10.53], [-5.66, 4.06, 11.94], [-5.66, 1.38, 11.83], [-7.55, 0.0, 13.21], [-5.66, 2.67, 13.21], [-7.55, 2.67, 13.21], [-5.66, 1.33, 14.54], [-5.66, 4.0, 14.54], [-7.55, 2.67, 15.88], [-5.66, 0.0, 15.88], [-7.55, 0.0, 15.88], [-5.66, 4.0, 17.21], [-5.66, 1.33, 17.21], [-7.55, 0.0, 18.55], [-5.66, 2.67, 18.55], [-7.55, 2.67, 18.55], [-5.66, 1.35, 19.9], [-5.66, 4.02, 19.85], [-7.51, 2.63, 21.23], [-5.66, 5.32, 21.23], [-7.54, 0.02, 21.21], [-5.66, 3.89, 22.48], [-5.66, 1.25, 22.66], [-7.5, 5.22, 23.95], [-5.66, 2.66, 23.98], [-7.62, 2.53, 23.94], [-5.66, 4.15, 25.02], [-1.89, 4.32, 6.85], [-3.77, 5.28, 7.81], [-1.89, 2.82, 7.92], [-3.77, 2.53, 7.75], [-1.89, 1.28, 9.06], [-1.89, 3.9, 9.37], [-3.78, 2.65, 10.56], [-1.89, 0.0, 10.53], [-3.77, 0.02, 10.53], [-1.89, 4.06, 11.94], [-1.89, 1.38, 11.83], [-3.77, 0.0, 13.21], [-1.89, 2.67, 13.21], [-3.77, 2.67, 13.21], [-1.89, 1.33, 14.54], [-1.89, 4.0, 14.54], [-3.77, 2.67, 15.88], [-1.89, 0.0, 15.88], [-3.77, 0.0, 15.88], [-1.89, 4.0, 17.21], [-1.89, 1.33, 17.21], [-3.77, 0.0, 18.55], [-1.89, 2.67, 18.55], [-3.77, 2.67, 18.55], [-1.89, 1.4, 19.94], [-1.88, 4.1, 19.78], [-3.82, 2.63, 21.23], [-1.89, 0.01, 21.21], [-3.79, 0.02, 21.21], [-1.96, 3.89, 22.31], [-1.88, 1.22, 22.72], [-3.82, 5.22, 23.93], [-1.86, 2.82, 23.73], [-3.71, 2.53, 23.94], [-1.86, 4.21, 24.93], [-9.44, 4.32, 6.85], [-11.32, 5.28, 7.81], [-9.44, 2.82, 7.92], [-11.32, 2.53, 7.75], [-9.44, 1.28, 9.06], [-9.44, 3.9, 9.37], [-0.0, 2.65, 10.56], [-9.44, 0.0, 10.53], [-11.32, 0.02, 10.53], [-9.44, 4.06, 11.94], [-9.44, 1.38, 11.83], [0.0, 0.0, 13.21], [-9.44, 2.67, 13.21], [0.0, 2.67, 13.21], [-9.44, 1.33, 14.54], [-9.44, 4.0, 14.54], [0.0, 2.67, 15.88], [-9.44, 0.0, 15.88], [0.0, 0.0, 15.88], [-9.44, 4.0, 17.21], [-9.44, 1.33, 17.21], [0.0, 0.0, 18.55], [-9.44, 2.67, 18.55], [0.0, 2.67, 18.55], [-9.43, 1.4, 19.94], [-9.44, 4.1, 19.78], [-0.0, 2.68, 21.17], [-9.43, 0.01, 21.21], [-0.0, 0.0, 21.2], [-9.36, 3.89, 22.32], [-9.44, 1.22, 22.72], [-0.0, 0.03, 23.99], [-9.46, 2.82, 23.73], [-0.0, 2.67, 23.73], [-9.47, 4.21, 24.93], [-11.32, 4.98, 44.35], [-11.32, 2.31, 44.29], [-11.31, 2.32, 41.52], [-8.48, 2.32, 41.55], [-11.31, 4.98, 38.7], [-11.31, 2.31, 38.7], [-11.31, 2.31, 35.88], [-2.82, 2.31, 35.88], [-11.31, 4.98, 33.06], [-11.31, 2.31, 33.06], [-11.32, 2.21, 30.29], [-11.32, 4.87, 30.13], [-0.01, 4.4, 27.35], [-0.02, 1.33, 26.14], [-5.65, 4.98, 44.35], [-5.65, 2.31, 44.29], [-5.64, 2.32, 41.52], [-2.82, 2.32, 41.55], [-5.65, 4.98, 38.7], [-5.65, 2.31, 38.7], [-5.65, 2.31, 35.88], [-8.48, 2.31, 35.88], [-5.65, 4.98, 33.06], [-5.65, 2.31, 33.06], [-5.66, 2.32, 30.37], [-5.66, 4.99, 30.28], [-5.64, 5.04, 27.54], [-5.66, 1.43, 25.37], [-2.82, 2.31, 44.35], [-2.82, 4.98, 44.29], [-2.81, 4.98, 41.52], [-11.32, 4.98, 41.55], [-2.82, 2.31, 38.7], [-2.82, 4.98, 38.7], [-2.82, 4.98, 35.88], [-5.65, 4.98, 35.88], [-2.82, 2.31, 33.06], [-2.82, 4.98, 33.06], [-2.8, 5.01, 30.26], [-2.84, 2.35, 30.03], [-2.87, 2.39, 26.94], [-2.98, 5.09, 27.61], [-8.48, 2.31, 44.35], [-8.49, 4.98, 44.29], [-8.47, 4.98, 41.52], [-5.65, 4.98, 41.55], [-8.48, 2.31, 38.7], [-8.48, 4.98, 38.7], [-8.48, 4.98, 35.88], [-11.31, 4.98, 35.88], [-8.48, 2.31, 33.06], [-8.48, 4.98, 33.06], [-8.51, 5.01, 30.25], [-8.48, 2.35, 30.02], [-8.42, 2.42, 26.94], [-8.3, 5.1, 27.6]], "relaxed_positions_A": [[-5.66, 4.32, 6.85], [-7.55, 5.28, 7.81], [-5.66, 2.82, 7.92], [-7.55, 2.53, 7.75], [-5.66, 1.28, 9.06], [-5.66, 3.9, 9.37], [-7.55, 2.65, 10.56], [-5.66, 0.0, 10.53], [-7.55, 0.02, 10.53], [-5.66, 4.06, 11.94], [-5.66, 1.38, 11.83], [-7.55, 0.0, 13.21], [-5.66, 2.67, 13.21], [-7.55, 2.67, 13.21], [-5.66, 1.33, 14.54], [-5.66, 4.0, 14.54], [-7.55, 2.67, 15.88], [-5.66, 0.0, 15.88], [-7.55, 0.0, 15.88], [-5.66, 4.0, 17.21], [-5.66, 1.33, 17.21], [-7.55, 0.0, 18.55], [-5.66, 2.67, 18.55], [-7.55, 2.67, 18.55], [-5.66, 1.35, 19.94], [-5.66, 4.02, 19.88], [-7.52, 2.64, 21.26], [-5.66, 5.32, 21.27], [-7.55, -0.02, 21.28], [-5.66, 3.93, 22.54], [-5.66, 1.31, 22.67], [-7.49, 5.3, 24.03], [-5.66, 2.73, 24.01], [-7.64, 2.6, 23.96], [-5.66, 4.19, 25.1], [-1.89, 4.32, 6.85], [-3.77, 5.28, 7.81], [-1.89, 2.82, 7.92], [-3.77, 2.53, 7.75], [-1.89, 1.28, 9.06], [-1.89, 3.9, 9.37], [-3.78, 2.65, 10.56], [-1.89, 0.0, 10.53], [-3.77, 0.02, 10.53], [-1.89, 4.06, 11.94], [-1.89, 1.38, 11.83], [-3.77, 0.0, 13.21], [-1.89, 2.67, 13.21], [-3.77, 2.67, 13.21], [-1.89, 1.33, 14.54], [-1.89, 4.0, 14.54], [-3.77, 2.67, 15.88], [-1.89, 0.0, 15.88], [-3.77, 0.0, 15.88], [-1.89, 4.0, 17.21], [-1.89, 1.33, 17.21], [-3.77, 0.0, 18.55], [-1.89, 2.67, 18.55], [-3.77, 2.67, 18.55], [-1.93, 1.39, 19.94], [-1.88, 4.08, 19.81], [-3.8, 2.64, 21.26], [-1.9, 0.01, 21.21], [-3.77, -0.02, 21.28], [-1.78, 3.9, 22.37], [-1.89, 1.27, 22.69], [-3.83, 5.3, 24.03], [-1.85, 2.84, 23.8], [-3.68, 2.6, 23.96], [-1.84, 4.33, 24.92], [-9.44, 4.32, 6.85], [-11.32, 5.28, 7.81], [-9.44, 2.82, 7.92], [-11.32, 2.53, 7.75], [-9.44, 1.28, 9.06], [-9.44, 3.9, 9.37], [-0.0, 2.65, 10.56], [-9.44, 0.0, 10.53], [-11.32, 0.02, 10.53], [-9.44, 4.06, 11.94], [-9.44, 1.38, 11.83], [0.0, 0.0, 13.21], [-9.44, 2.67, 13.21], [0.0, 2.67, 13.21], [-9.44, 1.33, 14.54], [-9.44, 4.0, 14.54], [0.0, 2.67, 15.88], [-9.44, 0.0, 15.88], [0.0, 0.0, 15.88], [-9.44, 4.0, 17.21], [-9.44, 1.33, 17.21], [0.0, 0.0, 18.55], [-9.44, 2.67, 18.55], [0.0, 2.67, 18.55], [-9.4, 1.39, 19.94], [-9.45, 4.08, 19.81], [0.0, 2.65, 21.14], [-9.42, 0.01, 21.21], [0.0, 0.09, 21.17], [-9.55, 3.9, 22.37], [-9.43, 1.27, 22.69], [-0.0, -0.02, 23.78], [-9.48, 2.84, 23.8], [-0.0, 2.47, 24.05], [-9.48, 4.33, 24.92], [-11.32, 5.52, 44.43], [-11.33, 2.85, 44.37], [-11.32, 2.86, 41.6], [-8.49, 2.86, 41.63], [-11.32, 5.52, 38.78], [-11.32, 2.85, 38.78], [-11.32, 2.85, 35.96], [-2.83, 2.85, 35.96], [-11.32, 5.52, 33.14], [-11.32, 2.85, 33.14], [-11.32, 2.83, 30.37], [-11.32, 5.49, 30.31], [0.0, 5.42, 27.4], [0.0, 2.75, 27.75], [-5.66, 5.52, 44.43], [-5.66, 2.85, 44.37], [-5.65, 2.86, 41.6], [-2.83, 2.86, 41.63], [-5.66, 5.52, 38.78], [-5.66, 2.85, 38.78], [-5.66, 2.85, 35.96], [-8.49, 2.85, 35.96], [-5.66, 5.52, 33.14], [-5.66, 2.85, 33.14], [-5.66, 2.84, 30.44], [-5.66, 5.51, 30.35], [-5.66, 5.41, 27.58], [-5.66, 1.47, 25.31], [-2.83, 2.85, 44.43], [-2.83, 5.52, 44.37], [-2.82, 5.53, 41.6], [-11.33, 5.53, 41.63], [-2.83, 2.85, 38.78], [-2.83, 5.52, 38.78], [-2.83, 5.52, 35.96], [-5.66, 5.52, 35.96], [-2.83, 2.85, 33.14], [-2.83, 5.52, 33.14], [-2.78, 5.57, 30.28], [-2.92, 2.91, 30.27], [-2.67, 2.98, 27.25], [-3.01, 5.68, 27.57], [-8.49, 2.85, 44.43], [-8.5, 5.52, 44.37], [-8.48, 5.53, 41.6], [-5.66, 5.53, 41.63], [-8.49, 2.85, 38.78], [-8.49, 5.52, 38.78], [-8.49, 5.52, 35.96], [-11.32, 5.52, 35.96], [-8.49, 2.85, 33.14], [-8.49, 5.52, 33.14], [-8.55, 5.57, 30.28], [-8.4, 2.91, 30.27], [-8.65, 2.98, 27.25], [-8.31, 5.68, 27.57]], "largest_force_eV_per_A": 0.021}, "notes_on_the_results": {"warnings": ["LaAlO₃'s bare levels, and so the dipole, are those of its partly filled plane, and may be far from a real surface's. So may the line-up, where the crystals hardly bond.", "The joined cell has rearranged, moving an atom of F in RbF by 2.6 Å, and another search could end elsewhere.", "The crystals have begun to react or mix, and the values include that. These atoms have lost at least half of their shortest bonds to their own crystal, and are bonded to the other: 1 F of RbF (from Rb to Al)."]}, "run_times": ["structure search with the learned potential PET-MAD and D3 (161 atoms): 296 s on 16 vCPUs (AMD EPYC).", "r²SCAN+rVV10 potentials and edges of a bulk crystal in our DFT code, 2 runs (2 to 5 atoms): 4 to 7 s each on 16 vCPUs (AMD EPYC).", "HSE06 band edges of a bulk crystal in our DFT code, 2 runs (2 to 5 atoms): 4 to 5 s each on 16 vCPUs (AMD EPYC).", "r²SCAN+rVV10 relaxation of a slab in our DFT code, 4 runs (56 to 161 atoms): 25 to 1,647 s each on 16 vCPUs (Intel Xeon).", "r²SCAN+rVV10 single point of a slab in our DFT code, 3 runs (56 to 161 atoms): 11 to 141 s each on 16 vCPUs (AMD EPYC, Intel Xeon)."]}